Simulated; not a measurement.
{"material": "Pnma YF₃(010) on Pn-3m SiC₂N₄(100)", "family": "junctions of semiconductors and insulators", "design": {"substrate": "SiC2N4", "film": "YF3", "fit": 1}, "method": "One abrupt interface between two stoichiometric slabs in vacuum, at 0 K, with the film strained to the substrate. Indices are on the axes of each space group's standard setting. Each crystal was relaxed beforehand in r²SCAN+rVV10 in VASP. The learned potential PET-MAD ranked its faces and endings, and with D3 chose the arrangement, and but for magnetic metals and some other magnets set the film's thinning and inner displacements and each slab's far face, which DFT holds as they are. r²SCAN+rVV10 in our DFT code (PAW, 480 eV, dipole correction) relaxed up to 6 Å on each side of the interface, and the same atoms of each slab alone, for up to three pairs of endings. The values are those of the pair with the highest work of separation less the cost of its two cuts, which is the potential's less what the bare slabs gain in DFT. Band edges are those of the unstrained bulk crystals in HSE06, plus any spin–orbit shift from r²SCAN in VASP, lined up by the atoms' potentials in each slab's middle, and followed to the interface along any field there.", "check_against_measurements": {"summary": "The valence offsets were compared with published measurements on 103 pairs, whatever face was measured, and the conduction offsets on 40, many of them derived from measured gaps. They were 0.91 and 0.93 eV off (root mean square). Half of the valence offsets were within 0.38 eV, but 19 missed by over 1 eV, and the worst by 3.9 eV. Sorted afterwards, those with a face that is said to be made neutral by a partly filled plane, or with a warning of a field, did no better than predicting no change, and those with a gap of over 6 eV were about 1.2 eV off. The work and the dipole are unchecked. About a fifth of the library was added after this comparison: most of its magnets, ordered alloys and semimetals, every crystal of over 24 atoms, and those with Pr, Nd or a noble gas.", "properties": {"valence offset": {"bar": "missed, with a mean error in a change of 0.92 eV, against a bar of 0.35 and 1.76 for predicting no change", "least_change_taken_as_resolved": "0.95 eV"}, "conduction offset": {"bar": "missed, with a mean error in a change of 0.70 eV, against a bar of 0.35 and 1.42 for predicting no change", "least_change_taken_as_resolved": "0.95 eV"}}}, "warnings": ["Nothing tests how far the two crystals would react in time, or whether this interface could be grown. Other faces, endings or oxygen contents can give very different values."], "caution": "Some of these results are doubtful; see the notes after them.", "substrate": {"formula": "SiC2N4", "space_group": "Pn-3m", "lattice_lengths_A": [6.639, 6.639, 6.639], "face": "(100)", "cells_in_the_ending": 1, "outer_planes_before_relaxing": "N, C at 0.7 Å, N at 1.4 Å, Si at 2.4 Å (the cut goes through a plane of N₂, and leaves it partly filled, with N)", "on_the_relaxed_bare_face": "each element's outermost atom lies at a depth of 0.0 Å for N, 0.1 Å for C and 1.0 Å for Si", "hse06_gap_eV": 5.56, "r2scan_rvv10_gap_without_spin_orbit_coupling_eV": 4.79, "spin_orbit_coupling_included": false, "bare_ionisation_energy_eV": 8.51, "bare_electron_affinity_eV": 2.95}, "film": {"formula": "YF3", "space_group": "Pnma", "lattice_lengths_A": [6.37, 6.835, 4.34], "face": "(010)", "cells_in_the_ending": 1, "outer_planes_before_relaxing": "F₂, Y₂F₂ at 1.3 Å, F₂ at 2.6 Å", "on_the_relaxed_bare_face": "each element's outermost atom lies at a depth of 0.0 Å for F and 1.2 Å for Y", "note": "The lattice lengths are the unstrained crystal's, and the bare levels the strained film's.", "hse06_gap_eV": 10.31, "r2scan_rvv10_gap_without_spin_orbit_coupling_eV": 8.72, "spin_orbit_coupling_included": true, "bare_ionisation_energy_eV": 10.7, "bare_electron_affinity_eV": 0.38}, "fit": "3 cells of YF₃(010) on 2 of SiC₂N₄(100), with [100] along [010], in 88.2 Å² and 228 atoms; the film is strained by +4.2% and +2.0% in the plane and −2.1% along its normal", "values": {"valence_offset_eV": -3.9, "conduction_offset_eV": 0.85, "work_of_separation_J_per_m2": 0.78, "shortest_distance_across_A": 1.65, "interface_dipole_eV": -1.72, "alignment": "straddling (type I), with the lower conduction edge in SiC₂N₄ and the higher valence edge in SiC₂N₄"}, "standard_errors": {}, "definitions": {"valence_offset_eV": "The film's valence edge less the substrate's.", "conduction_offset_eV": "The film's conduction edge less the substrate's.", "work_of_separation_J_per_m2": "The energy to part the interface into two relaxed slabs, with the film still strained.", "shortest_distance_across_A": "The shortest distance between an atom of the substrate and one of the film.", "interface_dipole_eV": "How far joining raises the film's levels against the substrate's, from where a common vacuum level puts them."}, "search": ["the learned potential PET-MAD, with D3's dispersion, relaxed 32 placings, and has a work of separation of 0.90 J/m² for this one", "SiC₂N₄ ends, before relaxing and in one cell of its face, in N, C at 0.7 Å, N at 1.4 Å, Si at 2.4 Å (the cut goes through a plane of N₂, and leaves it partly filled, with N)", "YF₃ ends, before relaxing and in one cell of its face, in F₂, Y₂F₂ at 1.3 Å, F₂ at 2.6 Å"], "other_endings": [], "bonding": "shortest distance across 1.65 Å (F–Si, the film's atom first); contacts within 1.17 times their covalent radii and 0.7 Å of both atoms' shortest: F–Si 2.3 per nm² at 1.65–1.67 Å, Y–N 2.3 per nm² at 2.24–2.25 Å", "structure": {"cell_A": [[6.639, 0.0, 0.0], [0.0, 13.279, 0.0], [0.0, 0.0, 53.76]], "symbols": "N C N Si N N C C N N Si N N C C N N Si N N C C N N Si N N C C N N Si N N C C N N Si N C N N C N Si N N C C N N Si N N C C N N Si N N C C N N Si N N C C N N Si N N C C N N Si N C N F F Y Y F F F F F F Y Y F F F F F F Y Y F F F F F F Y Y F F F F F F Y Y F F F F F F Y Y F F F F F F Y Y F F F F F F Y Y F F F F F F Y Y F F F F F F Y Y F F F F F F Y Y F F F F F F Y Y F F F F F F Y Y F F F F F F Y Y F F F F F F Y Y F F F F F F Y Y F F F F F F Y Y F F F F F F Y Y F F F F", "substrate_atoms": 84, "positions_from_the_learned_potential_A": [[6.25, 0.35, 7.29], [5.96, 1.15, 8.1], [5.72, 2.09, 8.97], [4.47, 2.38, 9.92], [3.15, 1.41, 10.15], [4.36, 3.82, 10.78], [2.1, 1.26, 10.75], [5.11, 4.78, 10.93], [1.06, 1.09, 11.3], [5.75, 5.76, 11.11], [0.05, 0.04, 12.18], [5.67, 0.97, 13.11], [0.97, 5.67, 13.11], [4.98, 1.66, 13.81], [1.66, 4.98, 13.81], [4.29, 2.35, 14.5], [2.35, 4.29, 14.5], [3.32, 3.32, 15.47], [2.35, 2.35, 16.43], [4.29, 4.29, 16.43], [1.66, 1.66, 17.13], [4.98, 4.98, 17.13], [0.97, 0.97, 17.82], [5.67, 5.67, 17.82], [0.0, 0.0, 18.79], [5.67, 0.97, 19.75], [0.97, 5.67, 19.75], [4.98, 1.66, 20.45], [1.66, 4.98, 20.45], [4.29, 2.35, 21.14], [2.35, 4.29, 21.14], [3.25, 3.25, 22.1], [2.21, 2.2, 22.94], [4.18, 4.09, 23.22], [1.68, 1.47, 23.73], [4.67, 5.1, 23.64], [1.13, 0.76, 24.53], [5.15, 6.12, 24.07], [0.56, 12.6, 25.15], [1.3, 5.75, 24.37], [2.02, 5.29, 25.29], [2.73, 4.85, 26.12], [6.25, 6.99, 7.29], [5.96, 7.79, 8.1], [5.72, 8.73, 8.97], [4.47, 9.02, 9.92], [3.15, 8.05, 10.15], [4.36, 10.46, 10.78], [2.1, 7.9, 10.75], [5.11, 11.42, 10.93], [1.06, 7.73, 11.3], [5.75, 12.4, 11.11], [0.05, 6.68, 12.18], [5.67, 7.61, 13.11], [0.97, 12.31, 13.11], [4.98, 8.3, 13.81], [1.66, 11.62, 13.81], [4.29, 8.99, 14.5], [2.35, 10.92, 14.5], [3.32, 9.96, 15.47], [2.35, 8.99, 16.43], [4.29, 10.92, 16.43], [1.66, 8.3, 17.13], [4.98, 11.62, 17.13], [0.97, 7.61, 17.82], [5.67, 12.31, 17.82], [0.0, 6.64, 18.79], [5.67, 7.61, 19.75], [0.97, 12.31, 19.75], [4.98, 8.3, 20.45], [1.66, 11.62, 20.45], [4.29, 8.99, 21.14], [2.35, 10.92, 21.14], [3.34, 9.97, 22.09], [2.36, 9.01, 23.06], [4.31, 10.98, 23.03], [1.29, 8.63, 23.41], [5.01, 11.55, 23.81], [0.19, 8.25, 23.8], [5.67, 12.18, 24.61], [6.63, 6.74, 24.56], [1.69, 11.4, 25.19], [1.81, 10.32, 25.8], [1.97, 9.28, 26.36], [5.94, 6.07, 46.47], [2.62, 5.23, 46.47], [0.78, 4.94, 45.22], [4.1, 6.36, 45.22], [5.01, 8.47, 45.28], [1.69, 7.26, 45.28], [2.68, 5.12, 43.92], [6.0, 6.18, 43.92], [0.52, 8.44, 43.13], [3.84, 7.28, 43.12], [2.45, 8.66, 41.85], [5.77, 7.07, 41.85], [4.74, 4.92, 41.84], [1.42, 6.38, 41.84], [3.81, 7.28, 40.59], [0.5, 8.45, 40.59], [5.99, 6.24, 39.76], [2.66, 5.06, 39.75], [0.7, 4.83, 38.5], [4.03, 6.45, 38.5], [5.06, 8.59, 38.5], [1.74, 7.14, 38.5], [2.66, 5.06, 37.24], [5.99, 6.24, 37.24], [0.5, 8.45, 36.4], [3.81, 7.28, 36.41], [2.46, 8.68, 35.15], [5.77, 7.06, 35.15], [4.74, 4.93, 35.15], [1.42, 6.38, 35.15], [3.81, 7.28, 33.89], [0.5, 8.45, 33.9], [5.99, 6.24, 33.06], [2.66, 5.06, 33.06], [0.75, 4.83, 31.78], [4.05, 6.41, 31.8], [5.09, 8.6, 31.8], [1.75, 7.19, 31.76], [2.65, 5.12, 30.49], [6.08, 6.23, 30.55], [0.47, 8.5, 29.4], [4.0, 7.32, 29.75], [2.64, 8.53, 28.38], [5.83, 6.81, 28.41], [4.75, 4.86, 28.49], [1.46, 6.43, 28.28], [4.06, 7.31, 27.28], [6.43, 7.09, 26.17], [5.94, 1.64, 46.47], [2.62, 0.8, 46.47], [0.78, 0.52, 45.22], [4.1, 1.93, 45.22], [5.01, 4.04, 45.28], [1.69, 2.83, 45.28], [2.68, 0.7, 43.92], [6.0, 1.75, 43.92], [0.52, 4.02, 43.13], [3.84, 2.86, 43.12], [2.45, 4.23, 41.85], [5.77, 2.64, 41.85], [4.74, 0.5, 41.84], [1.42, 1.95, 41.84], [3.81, 2.85, 40.59], [0.5, 4.03, 40.59], [5.99, 1.81, 39.76], [2.66, 0.64, 39.75], [0.7, 0.41, 38.5], [4.03, 2.02, 38.5], [5.06, 4.16, 38.5], [1.74, 2.71, 38.5], [2.66, 0.63, 37.24], [5.99, 1.81, 37.24], [0.5, 4.03, 36.4], [3.81, 2.85, 36.41], [2.46, 4.25, 35.15], [5.77, 2.64, 35.15], [4.74, 0.5, 35.15], [1.42, 1.95, 35.15], [3.81, 2.85, 33.89], [0.5, 4.03, 33.9], [5.99, 1.81, 33.06], [2.66, 0.64, 33.06], [0.68, 0.43, 31.82], [4.01, 2.05, 31.81], [5.05, 4.19, 31.79], [1.74, 2.71, 31.83], [2.63, 0.65, 30.55], [5.97, 1.88, 30.59], [0.54, 4.0, 29.7], [3.74, 2.86, 29.76], [2.41, 4.11, 28.21], [5.69, 2.7, 28.5], [4.81, 0.54, 28.58], [1.39, 1.83, 28.24], [3.89, 2.63, 27.28], [0.32, 3.94, 27.23], [5.94, 10.5, 46.47], [2.62, 9.65, 46.47], [0.78, 9.37, 45.22], [4.1, 10.79, 45.22], [5.01, 12.89, 45.28], [1.69, 11.68, 45.28], [2.68, 9.55, 43.92], [6.0, 10.6, 43.92], [0.52, 12.87, 43.13], [3.84, 11.71, 43.12], [2.45, 13.08, 41.85], [5.77, 11.5, 41.85], [4.74, 9.35, 41.84], [1.42, 10.81, 41.84], [3.81, 11.7, 40.59], [0.5, 12.88, 40.59], [5.99, 10.66, 39.76], [2.66, 9.49, 39.75], [0.7, 9.26, 38.5], [4.03, 10.88, 38.5], [5.06, 13.01, 38.5], [1.74, 11.57, 38.5], [2.66, 9.49, 37.24], [5.99, 10.66, 37.24], [0.5, 12.88, 36.4], [3.81, 11.71, 36.41], [2.46, 13.1, 35.15], [5.77, 11.49, 35.15], [4.74, 9.35, 35.15], [1.42, 10.8, 35.15], [3.81, 11.7, 33.89], [0.5, 12.88, 33.9], [5.99, 10.66, 33.06], [2.66, 9.49, 33.06], [0.69, 9.24, 31.74], [4.01, 10.86, 31.83], [5.05, 13.02, 31.79], [1.71, 11.56, 31.77], [2.63, 9.49, 30.47], [5.95, 10.69, 30.52], [0.44, 13.03, 29.66], [3.73, 11.75, 29.77], [2.45, 13.13, 28.5], [5.63, 11.63, 28.51], [4.7, 9.62, 28.3], [1.25, 11.18, 28.32], [3.84, 12.01, 27.21], [0.25, 13.0, 26.76]], "relaxed_positions_A": [[6.25, 0.35, 7.29], [5.96, 1.15, 8.1], [5.72, 2.09, 8.97], [4.47, 2.38, 9.92], [3.15, 1.41, 10.15], [4.36, 3.82, 10.78], [2.1, 1.26, 10.75], [5.11, 4.78, 10.93], [1.06, 1.09, 11.3], [5.75, 5.76, 11.11], [0.05, 0.04, 12.18], [5.67, 0.97, 13.11], [0.97, 5.67, 13.11], [4.98, 1.66, 13.81], [1.66, 4.98, 13.81], [4.29, 2.35, 14.5], [2.35, 4.29, 14.5], [3.32, 3.32, 15.47], [2.35, 2.35, 16.43], [4.29, 4.29, 16.43], [1.66, 1.66, 17.13], [4.98, 4.98, 17.13], [0.97, 0.97, 17.82], [5.67, 5.67, 17.82], [0.0, 0.0, 18.79], [5.67, 0.97, 19.75], [0.97, 5.67, 19.75], [4.98, 1.66, 20.45], [1.66, 4.98, 20.45], [4.29, 2.35, 21.14], [2.35, 4.29, 21.14], [3.23, 3.23, 22.1], [2.17, 2.16, 22.89], [4.12, 4.06, 23.26], [1.69, 1.46, 23.72], [4.64, 5.06, 23.66], [1.17, 0.76, 24.57], [5.13, 6.08, 24.1], [0.54, 12.61, 25.15], [1.26, 5.63, 24.42], [2.04, 5.27, 25.34], [2.8, 4.91, 26.17], [6.25, 6.99, 7.29], [5.96, 7.79, 8.1], [5.72, 8.73, 8.97], [4.47, 9.02, 9.92], [3.15, 8.05, 10.15], [4.36, 10.46, 10.78], [2.1, 7.9, 10.75], [5.11, 11.42, 10.93], [1.06, 7.73, 11.3], [5.75, 12.4, 11.11], [0.05, 6.68, 12.18], [5.67, 7.61, 13.11], [0.97, 12.31, 13.11], [4.98, 8.3, 13.81], [1.66, 11.62, 13.81], [4.29, 8.99, 14.5], [2.35, 10.92, 14.5], [3.32, 9.96, 15.47], [2.35, 8.99, 16.43], [4.29, 10.92, 16.43], [1.66, 8.3, 17.13], [4.98, 11.62, 17.13], [0.97, 7.61, 17.82], [5.67, 12.31, 17.82], [0.0, 6.64, 18.79], [5.67, 7.61, 19.75], [0.97, 12.31, 19.75], [4.98, 8.3, 20.45], [1.66, 11.62, 20.45], [4.29, 8.99, 21.14], [2.35, 10.92, 21.14], [3.33, 9.97, 22.1], [2.36, 9.01, 23.07], [4.31, 10.96, 23.04], [1.3, 8.59, 23.43], [5.0, 11.58, 23.79], [0.22, 8.17, 23.81], [5.65, 12.26, 24.56], [6.62, 6.68, 24.58], [1.63, 11.37, 25.19], [1.76, 10.3, 25.82], [1.93, 9.27, 26.39], [5.95, 6.08, 46.45], [2.63, 5.24, 46.45], [0.78, 4.95, 45.2], [4.1, 6.37, 45.2], [5.01, 8.48, 45.26], [1.69, 7.27, 45.26], [2.68, 5.13, 43.9], [6.0, 6.19, 43.9], [0.52, 8.45, 43.11], [3.84, 7.29, 43.1], [2.46, 8.67, 41.83], [5.78, 7.08, 41.83], [4.74, 4.93, 41.82], [1.42, 6.39, 41.82], [3.82, 7.29, 40.56], [0.5, 8.46, 40.57], [5.99, 6.25, 39.73], [2.67, 5.07, 39.73], [0.71, 4.84, 38.48], [4.03, 6.46, 38.48], [5.06, 8.6, 38.48], [1.74, 7.15, 38.48], [2.67, 5.07, 37.22], [5.99, 6.25, 37.22], [0.5, 8.46, 36.38], [3.82, 7.29, 36.39], [2.46, 8.69, 35.13], [5.77, 7.07, 35.13], [4.74, 4.94, 35.13], [1.42, 6.39, 35.13], [3.82, 7.29, 33.87], [0.5, 8.46, 33.87], [5.99, 6.25, 33.04], [2.67, 5.07, 33.04], [0.76, 4.84, 31.77], [4.06, 6.41, 31.78], [5.09, 8.61, 31.78], [1.76, 7.2, 31.74], [2.66, 5.13, 30.47], [6.1, 6.24, 30.55], [0.47, 8.5, 29.39], [4.01, 7.32, 29.75], [2.64, 8.53, 28.39], [5.85, 6.79, 28.41], [4.76, 4.87, 28.51], [1.49, 6.44, 28.31], [4.11, 7.36, 27.28], [6.45, 7.03, 26.18], [5.95, 1.65, 46.45], [2.63, 0.81, 46.45], [0.78, 0.53, 45.2], [4.1, 1.94, 45.2], [5.01, 4.05, 45.26], [1.69, 2.84, 45.26], [2.68, 0.71, 43.9], [6.0, 1.76, 43.9], [0.52, 4.03, 43.11], [3.84, 2.87, 43.1], [2.46, 4.24, 41.83], [5.78, 2.65, 41.83], [4.74, 0.51, 41.82], [1.42, 1.96, 41.82], [3.82, 2.86, 40.56], [0.5, 4.04, 40.57], [5.99, 1.82, 39.73], [2.67, 0.65, 39.73], [0.71, 0.42, 38.48], [4.03, 2.03, 38.48], [5.06, 4.17, 38.48], [1.74, 2.72, 38.48], [2.67, 0.64, 37.22], [5.99, 1.82, 37.22], [0.5, 4.04, 36.38], [3.82, 2.86, 36.39], [2.46, 4.26, 35.13], [5.77, 2.65, 35.13], [4.74, 0.51, 35.13], [1.42, 1.96, 35.13], [3.82, 2.86, 33.87], [0.5, 4.04, 33.87], [5.99, 1.82, 33.04], [2.67, 0.65, 33.04], [0.69, 0.45, 31.8], [4.02, 2.04, 31.8], [5.05, 4.2, 31.78], [1.74, 2.72, 31.82], [2.63, 0.67, 30.54], [5.98, 1.89, 30.58], [0.54, 4.0, 29.71], [3.75, 2.88, 29.77], [2.41, 4.12, 28.23], [5.69, 2.71, 28.5], [4.81, 0.54, 28.59], [1.38, 1.83, 28.25], [3.88, 2.63, 27.31], [0.32, 3.99, 27.26], [5.95, 10.51, 46.45], [2.63, 9.66, 46.45], [0.78, 9.38, 45.2], [4.1, 10.8, 45.2], [5.01, 12.9, 45.26], [1.69, 11.69, 45.26], [2.68, 9.56, 43.9], [6.0, 10.61, 43.9], [0.52, 12.88, 43.11], [3.84, 11.72, 43.1], [2.46, 13.1, 41.83], [5.78, 11.51, 41.83], [4.74, 9.36, 41.82], [1.42, 10.82, 41.82], [3.82, 11.71, 40.56], [0.5, 12.89, 40.57], [5.99, 10.67, 39.73], [2.67, 9.5, 39.73], [0.71, 9.27, 38.48], [4.03, 10.89, 38.48], [5.06, 13.02, 38.48], [1.74, 11.58, 38.48], [2.67, 9.5, 37.22], [5.99, 10.67, 37.22], [0.5, 12.89, 36.38], [3.82, 11.72, 36.39], [2.46, 13.11, 35.13], [5.77, 11.5, 35.13], [4.74, 9.36, 35.13], [1.42, 10.81, 35.13], [3.82, 11.71, 33.87], [0.5, 12.89, 33.87], [5.99, 10.67, 33.04], [2.67, 9.5, 33.04], [0.7, 9.26, 31.72], [4.02, 10.86, 31.81], [5.06, 13.02, 31.78], [1.71, 11.57, 31.76], [2.63, 9.5, 30.46], [5.96, 10.7, 30.51], [0.43, 13.03, 29.67], [3.73, 11.77, 29.78], [2.45, 13.13, 28.49], [5.63, 11.65, 28.51], [4.66, 9.68, 28.33], [1.25, 11.21, 28.32], [3.83, 12.03, 27.22], [0.2, 12.99, 26.74]], "largest_force_eV_per_A": 0.066}, "notes_on_the_results": {"warnings": ["Alone, the slab of SiC₂N₄ has states deep in its gap, as a face that isn't fully reconstructed does. Its bare levels, the dipole and the work may therefore be far from a real surface's, and so may the line-up where the crystals hardly bond.", "In the slab of YF₃, the elements' potentials have shifted from the bulk's by amounts that differ by 0.27 eV, and their mean places its edges.", "The joined cell has rearranged, moving an atom of N in SiC₂N₄ by 2.2 Å and an atom of F in YF₃ by 1.9 Å, and another search could end elsewhere.", "The crystals have begun to react or mix, and the values include that. These atoms have lost at least half of their shortest bonds to their own crystal, and are bonded to the other: 1 F of YF₃ (from Y to Si).", "Alone, the slab of SiC₂N₄ has rearranged, moving an atom of N by 3.6 Å. Its bare levels are that slab's, and the work is measured against it."]}, "run_times": ["structure search with the learned potential PET-MAD and D3 (228 atoms): 848 s on 16 vCPUs (AMD EPYC).", "r²SCAN+rVV10 potentials and edges of a bulk crystal in our DFT code, 2 runs (14 to 16 atoms): 5 s each on 16 vCPUs (AMD EPYC).", "HSE06 band edges of a bulk crystal in our DFT code, 2 runs (14 to 16 atoms): 7 to 9 s each on 16 vCPUs (AMD EPYC, Intel Xeon).", "r²SCAN+rVV10 relaxation of a slab in our DFT code, 3 runs (84 to 228 atoms): 175 to 676 s each on 16 vCPUs (AMD EPYC).", "r²SCAN+rVV10 single point of a slab in our DFT code, 3 runs (84 to 228 atoms): 37 to 225 s each on 16 vCPUs (AMD EPYC)."]}